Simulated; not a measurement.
{"formula": "K3NbF8", "space_group": "P6_3mc", "property": "effective masses", "method": {"name": "r²SCAN without spin–orbit coupling or phonons, as the bare bands' conductivity masses, averaged over each edge's carriers at 300 K", "program": "The DFT code and BoltzTraP2 26.3.1"}, "notes": ["A carrier's mass is the harmonic mean over directions.", "The distance to the next band is the least at one k-point, among the states within 0.1 eV of the edge.", "Values are capped at 50 mₑ. A heavier mass is only rough, and the interpolation's noise can make it far too light.", "Coordinates of k are in the reciprocal axes of the conventional cell.", "The remaining notes are on the crystal's structure and ground state.", "The gap of a halide in r²SCAN is typically 25 to 35% too narrow, by our tests."], "caution": "Some of these results are doubtful; see the notes after them.", "structure": {"cell": {"a": 8.221, "c": 6.243}, "sites": [["K", "6c", 0.1543, 0.8457, 0], ["Nb", "2b", "1/3", "2/3", 0.4957], ["F", "2a", 0, 0, 0.2579], ["F", "2b", "1/3", "2/3", 0.8098], ["F", "6c", 0.2006, 0.7994, 0.5729], ["F", "6c", 0.438, 0.562, 0.2888]], "relaxed_in": "r²SCAN", "starting_structure": "a guess, made by putting other elements into another crystal's structure, and relaxing or resizing it with learned potentials"}, "values": {"electron_mass_mₑ": "over 50", "electron_masses_by_direction_mₑ": {"in the ab plane": "over 50", "along c": "over 50"}, "electron_density_of_states_mass_mₑ": "over 50", "conduction_bottom_at": "near k = (0, 0, 0.28)", "distance_to_the_next_conduction_band_eV": 0.0, "hole_mass_mₑ": 4.9, "hole_masses_by_direction_mₑ": {"in the ab plane": "over 50", "along c": 1.6}, "hole_density_of_states_mass_mₑ": 11, "effective_density_of_valence_states_at_300_K_per_cm3": 9.5e+20, "valence_top_at": "Γ", "distance_to_the_next_valence_band_eV": 0.42}, "ground_state": {"method": "r²SCAN", "program": "dft", "energy_above_hull_meV_per_atom": 0, "magnetic_order": "none"}, "notes_on_the_results": {"notes": ["The conduction band comes within 0.02 eV of its bottom at Γ too.", "Electrons, whose edge lies at a point near k = (0, 0, 0.28): 160 mₑ in the ab plane and 76 along c, with a harmonic mean of 120. Their band comes within 0.02 eV of that edge at Γ, where the gap counts as direct. Their density-of-states mass, with all bands and valleys, is 50 mₑ. Two bands meet at the edge, to within 5 meV.", "Holes, whose edge lies at Γ: 26000 mₑ in the ab plane and 1.64 along c, with a harmonic mean of 4.91. Their density-of-states mass, with all bands and valleys, is 11.3 mₑ. At the edge's own wavevector, the next band lies 0.52 eV lower. Among the states within 0.1 eV of the edge, that vertical distance falls to about 0.42 eV."], "on_the_method": {"known_error": "We have no test on bands as narrow as its electrons' and holes', whose masses depend strongly on the functional, and whose real carriers often hop as small polarons."}}, "run_times": {"this_property": ["r²SCAN single point with band energies, 2 runs (24 atoms, 36 k-points): 18 s (bands at 1 k-point) and 37 s (bands at 20 k-points) on 4 vCPUs (Intel Xeon).", "r²SCAN single point with band energies, 3 runs (24 atoms, 36 k-points): from 24 s (bands at 119 k-points) to 74 s (bands at 320 k-points) on 16 vCPUs (Intel Xeon), summing to 2.7 min.", "BoltzTraP2, band interpolation and Boltzmann transport (24 atoms, 6 bands, 103 irreducible k-points): 3 s on 4 vCPUs (AMD EPYC).", "Together these used 47 vCPU-minutes."]}}